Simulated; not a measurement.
{"material": "amorphous Si₆₅Ta₃₅ oxynitride with 11% N", "family": "silicate, aluminate and oxynitride glasses", "design": {"Al": 0, "Mg": 0, "Sr": 0, "La": 0, "Y": 0, "Sc": 0, "Ta": 35, "Ti": 0, "nitrogen": 11}, "nominal_atomic_percent": {"Si": 21.23, "Ta": 11.43, "O": 59.93, "N": 7.41}, "method": "One small cell of this glass, which a learned potential quenched from the melt. r²SCAN in the DFT code relaxed the atoms without spin, in a cell whose volume the potential had set, and HSE06 was run on the result. A gap lies between a cell's highest filled and lowest empty levels at Γ, so tail and defect states count. The formation energy is from the elements' crystals and O₂ and N₂ molecules, with no correction. The quench is many orders of magnitude faster than any real melt's, and the glass has no hydrogen or pores, so a deposited film may be denser or lighter. This composition may crystallise, unmix or lose nitrogen when it is really melted.", "check_against_measurements": "None of these values has been checked against measurements.", "atoms_in_the_cell": {"N": 6, "O": 50, "Si": 17, "Ta": 10}, "shows_crystalline_order": false, "formation_energy_ev_per_atom": -2.674, "r2scan_gap_ev": 3.251, "hse06_gap_ev": 4.209, "relaxation": {"converged": true, "steps": 10, "energy_change_ev": -0.399, "largest_force_left_ev_per_angstrom": 0.052}, "structure_from_the_learned_potential": {"cubic_cell_side_angstrom": 10.794, "positions_angstrom": {"N": [[1.896, 2.559, 0.931], [0.373, 8.39, 10.595], [5.75, 0.023, 6.111], [1.637, 0.244, 7.443], [7.146, 2.018, 5.369], [1.546, 3.157, 6.642]], "O": [[0.871, 5.673, 5.056], [9.441, 9.531, 3.122], [6.798, 5.093, 6.395], [0.97, 8.18, 4.483], [1.223, 6.026, 0.644], [10.509, 1.713, 7.952], [9.505, 4.824, 6.137], [7.018, 1.361, 8.136], [6.695, 6.519, 0.251], [8.712, 9.272, 0.629], [4.746, 0.433, 3.637], [5.282, 8.719, 10.474], [5.785, 6.03, 3.395], [10.778, 10.524, 5.401], [0.265, 8.847, 7.477], [7.873, 2.22, 2.745], [4.384, 2.28, 10.755], [5.148, 3.4, 3.691], [4.112, 2.312, 6.188], [5.526, 3.351, 8.762], [2.979, 4.466, 10.165], [9.743, 2.468, 4.825], [7.863, 4.268, 0.847], [9.414, 6.139, 10.504], [8.521, 10.734, 6.568], [4.038, 4.738, 7.16], [7.406, 7.973, 2.547], [3.425, 8.918, 8.562], [4.894, 0.152, 9.36], [1.553, 9.248, 2.206], [5.272, 6.616, 8.844], [0.27, 10.738, 0.371], [3.101, 9.602, 5.588], [5.849, 8.285, 4.603], [0.919, 0.797, 3.136], [3.179, 6.711, 4.14], [2.295, 7.307, 6.568], [3.022, 4.209, 4.823], [2.316, 2.271, 9.03], [7.229, 1.804, 0.224], [2.884, 9.903, 0.075], [9.919, 7.253, 1.918], [9.74, 2.45, 1.03], [0.632, 3.686, 3.383], [7.984, 6.769, 4.817], [3.894, 6.72, 0.289], [9.441, 10.153, 9.055], [7.982, 4.301, 4.155], [7.482, 5.046, 9.066], [3.263, 4.932, 1.941]], "Si": [[8.24, 2.7, 4.268], [8.115, 5.276, 5.445], [5.319, 7.111, 10.401], [8.834, 8.472, 2.045], [6.785, 7.222, 3.815], [7.183, 0.809, 6.635], [7.897, 5.497, 10.559], [9.976, 9.67, 10.466], [1.349, 1.871, 7.819], [4.11, 9.637, 9.837], [2.896, 2.844, 10.434], [1.421, 9.544, 0.641], [3.169, 3.654, 6.34], [8.152, 2.71, 1.208], [2.782, 5.565, 0.513], [1.845, 6.949, 5.065], [10.651, 6.897, 0.48]], "Ta": [[5.808, 5.017, 7.992], [2.124, 9.165, 7.232], [4.813, 9.803, 4.915], [0.389, 9.817, 3.743], [5.887, 1.721, 9.673], [0.552, 2.318, 2.078], [0.236, 3.915, 5.297], [10.294, 10.653, 7.339], [5.28, 1.902, 4.778], [4.108, 5.122, 3.548]]}}, "structure_relaxed_by_dft": {"cubic_cell_side_angstrom": 10.794, "positions_angstrom": {"N": [[1.876, 2.505, 0.885], [0.373, 8.455, 10.665], [5.673, 10.741, 6.052], [1.635, 0.216, 7.525], [7.119, 1.931, 5.344], [1.61, 3.108, 6.474]], "O": [[0.963, 5.614, 5.064], [9.546, 9.653, 3.138], [6.821, 5.203, 6.435], [0.876, 8.12, 4.555], [1.199, 6.077, 0.741], [10.475, 1.749, 7.715], [9.514, 4.8, 6.032], [6.951, 1.178, 8.116], [6.69, 6.533, 0.334], [8.729, 9.382, 0.683], [4.719, 0.362, 3.553], [5.239, 8.683, 10.498], [5.82, 6.095, 3.267], [0.014, 10.559, 5.438], [0.274, 8.825, 7.477], [7.673, 2.23, 2.741], [4.341, 2.321, 10.574], [5.087, 3.394, 3.569], [4.142, 2.297, 5.99], [5.786, 3.298, 8.748], [2.901, 4.511, 10.186], [9.715, 2.506, 4.616], [7.875, 4.255, 0.838], [9.414, 6.189, 10.569], [8.482, 10.617, 6.563], [4.077, 4.567, 7.338], [7.415, 8.165, 2.624], [3.337, 8.841, 8.628], [4.853, 0.101, 9.348], [1.619, 9.126, 2.28], [5.198, 6.505, 8.974], [0.323, 10.78, 0.566], [2.968, 9.697, 5.501], [5.758, 8.218, 4.639], [1.124, 0.736, 3.183], [3.14, 6.788, 3.954], [2.438, 7.325, 6.473], [3.261, 4.471, 4.94], [2.186, 2.384, 8.958], [7.218, 1.78, 0.213], [2.884, 9.94, 0.122], [9.881, 7.325, 1.97], [9.699, 2.409, 1.188], [0.839, 3.587, 3.388], [7.996, 6.77, 4.764], [3.886, 6.695, 0.45], [9.574, 10.312, 9.149], [7.832, 4.284, 4.184], [7.498, 5.161, 9.105], [3.179, 4.816, 1.967]], "Si": [[8.167, 2.698, 4.235], [8.103, 5.285, 5.422], [5.288, 7.077, 10.494], [8.872, 8.598, 2.104], [6.785, 7.285, 3.816], [7.128, 0.687, 6.587], [7.912, 5.534, 10.615], [10.027, 9.775, 10.566], [1.318, 1.876, 7.699], [4.061, 9.605, 9.86], [2.823, 2.874, 10.364], [1.456, 9.538, 0.753], [3.244, 3.646, 6.318], [8.119, 2.694, 1.228], [2.727, 5.563, 0.584], [1.883, 6.946, 5.016], [10.64, 6.966, 0.547]], "Ta": [[5.859, 5.003, 8.046], [2.108, 9.153, 7.226], [4.716, 9.766, 4.86], [0.496, 9.819, 3.815], [5.898, 1.658, 9.656], [0.601, 2.18, 2.086], [0.263, 3.885, 5.189], [10.266, 10.617, 7.342], [5.298, 1.88, 4.589], [4.149, 5.213, 3.476]]}}, "run_times": ["a learned potential's quench at 7 K/ps in LAMMPS, 4 melts to a run, 4 runs (398 to 401 atoms): 3,138 to 4,382 s each on 4 vCPUs (AMD EPYC).", "a learned potential's quench of 6 small cells in LAMMPS (83 atoms): 206 s on 4 vCPUs (AMD EPYC).", "r²SCAN relaxation, 6 runs (76 to 83 atoms): 53 to 121 s each on 16 vCPUs (Intel Xeon).", "r²SCAN single point, 6 runs (76 to 83 atoms): 8 to 15 s each on 16 vCPUs (Intel Xeon).", "HSE06 single point, 6 runs (76 to 83 atoms): 18 to 26 s each on 16 vCPUs (Intel Xeon)."]}